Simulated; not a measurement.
{"film": "amorphous Ga–Zn oxide (Ga:Zn = 2:1)", "defect": "an added H₂ molecule", "series": "H₂ molecules in amorphous Ga–Zn oxide (Ga:Zn = 2:1), from site to site", "method": "Plane-wave PAW DFT in our DFT code, at the one k-point (¼, ¼, ¼) and at the film's own fixed lattice. r²SCAN found the structures, with the middle of a smooth cutoff at 330 eV in the searches and then at 540 eV. HSE06, DD-PBE0 and HISS are single points at those structures, at 510 eV. DD-PBE0 has 1/ε∞ = 0.313 of exact exchange, by the film's calculated ε∞, and HISS is a double range-separated hybrid. An even number of electrons was relaxed without spin, and then tested for a lower magnetic state in r²SCAN, but in the hybrids only at saddles with a narrow gap. \"HSE06, relaxed\" is no single point, but has each structure converged again in HSE06. At each charge DFT relaxed starting structures about the site, and for a full shell that stayed there a learned potential proposed more. The lowest form at the site was taken, which needn't be the lowest in the cell. Where hops were searched, it then settled, step by step, into any lower minimum that it reaches with its electrons kept, either over less than 0.2 eV or, if that minimum is no hop away, by a way no higher than its lowest hop. Values are for the settled form unless they say otherwise. Only intact H₂ was searched, and a split pair may lie lower. Its turning is treated as a harmonic vibration, which is crude in a wide void. A hop moves an O or H by over 1.5 Å to another site, or changes what an H is bonded to. It keeps any trapped electrons at every minimum and saddle on its way, and in r²SCAN has a barrier back of at least 0.15 eV. Its barrier is r²SCAN's highest saddle over the start, with no zero-point energy or correction for images. Where it has several, those within 0.1 eV of that one were tested too, and some lower ones, as where its prefactor is large. Its rate adds the waiting time over any of them that lengthens the wait by a quarter or more in some method. An untested one may still be the slowest. A rate is along that one way, and counts no time in any minimum but the start. A hop's end may fall further. A single hop may be undone, so these aren't the activation energies of diffusion. Climbing-image nudged elastic bands (NEBs) ran towards the likeliest neighbouring minima. A saddle was sought at each hump, and any that converged was relaxed down both sides, until saddles, or NEBs with no hump, joined the two ends, or a few rounds had run. The lowest hops found are given, with each sort of end in turn. Rates are from harmonic transition-state theory with quantum modes and no thermal expansion, times Skodje and Truhlar's tunnelling factor for a parabolic barrier. A prefactor is one saddle's rate divided by exp(−barrier/kT), so it includes the zero-point energy, which the barrier leaves out. Every method's rate has r²SCAN's prefactor, in which any other mode within 15 cm⁻¹ of zero counts as 15. The modes are the whole cell's, at the lower cutoff. Structures and charges are r²SCAN's. In, Ga and Zn count as bonded to O within 2.65, 2.35 and 2.5 Å, and to H within 2.45, 2.2 and 2.25. A bond to O is broken or made if it passes that by 0.15 Å on both sides. Coordinates are in Å from the O, the vacant site, the H or the middle of two H.", "film's_making": "The film is modelled by 8 cubic, periodic and stoichiometric cells of 168 atoms, with no surface and no hydrogen of their own. A learned potential cooled each from a melt, at 10 K/ps from 1,900 to 700 K, at no pressure. r²SCAN relaxed the cells to zero pressure, though a cube keeps a shear stress of about 1 GPa, and aged them: it put a vacancy (neutral, and +2) or a proton at each O, or a hydride beside each metal atom, relaxed, undid that and relaxed again, and kept any form that was over 0.04 eV lower with no O–O or metal–metal bond. A wider search can still find lower ones. A sputtered or ALD film isn't made so, and its structure may differ.", "known_errors": "At 34 sites r²SCAN's search was repeated with twice the effort and another seed. Of their 50 lowest barriers, 37 stayed within 0.05 eV. The rest moved by a median of 24%, and three several-fold, mostly as the defect began in another form. At the full cutoff and with opposite finite differences, 12 hops' r²SCAN prefactors moved by 0.08 of a decade (root mean square; 20%), but the harmonic approximation itself wasn't tested. Converged again in cells eight times as large, in r²SCAN at the lower cutoff, 61 barriers moved by 0.10 eV (root mean square; 12% of their mean), and most where the defect rearranges the film widely. Nine more had saddles whose filled level lay over r²SCAN's conduction edge or within 0.3 eV of it, and at least four of those ionised. Even with their electrons kept at the defect, the nine fell by 25% on average (17% in HSE06 at those structures), and two by over 75%. At the same structures, 31 r²SCAN barriers differed in VASP by 0.05 eV (root mean square; 6%). Against the RPA at the same structures, 36 barriers of defects with H were on average 12% lower in r²SCAN, and 7 to 8% in HSE06 and DD-PBE0, while HISS's scattered by 12%. For 24 of bare vacancies, the root mean square difference was 5% in HSE06 and DD-PBE0, 10% in r²SCAN and 14% in HISS.", "lab_check": "We found no measured barrier or rate that is known to be this defect's, so these values are unchecked. Models of films' anneals and transistors' drift that were built on like calculations have missed their tests against measurements.", "cell": {"atoms": "Ga48 Zn24 O96", "side_Å": 12.69, "film's_density_g/cm³": 5.08}, "site": "cell 3, site 163, an O that was chosen beside its cell's widest void", "charges": [{"charge": "0", "start": {"hydrogen_is": "H₂", "hydrogen": [{"nearest_O_Å": 2.298, "its_metals": "Zn at 2.20 Å (3 O)", "other_H_Å": 0.753, "Bader_charge_e": -0.02}, {"nearest_O_Å": 2.048, "other_H_Å": 0.753, "Bader_charge_e": 0.02}]}, "search": "33 relaxations at neighbouring places, 24 NEBs and 30 saddles", "hops": [{"hop": "from H₂ to one H on metal and a hydroxyl", "saddles_on_the_way": 1, "H_moves_Å": [1.99, 0.33], "film's_change": {"furthest_move": "Zn by 0.73 Å", "move_over_0.5_Å": "2 Zn and 1 O", "bonds_broken": "1 Ga–O and 1 Zn–O", "bonds_made": "1 Ga–O and 1 Zn–O"}, "saddle": {"its_unstable_mode_moves_most": "H", "hydrogen": [{"nearest_O_Å": 1.35, "next_O_Å": 2.61, "between_those_O_Å": 2.58, "nearest_O's_metals": "Ga at 1.83 Å (4 O), Ga at 1.89 Å (5 O)", "other_H_Å": 0.932, "Bader_charge_e": 0.38}, {"nearest_O_Å": 2.28, "its_metals": "Zn at 1.74 Å (3 O)", "other_H_Å": 0.932, "Bader_charge_e": -0.36}], "atoms_within_3.5_Å_of_the_moving_H_xyz": "H 0.00 0.00 0.00; H 0.17 -0.29 -0.87; O -0.26 0.54 1.21; Zn -0.84 -1.21 -1.93; Ga -0.65 2.32 0.74; O -2.13 1.49 -0.28; O 0.82 -1.84 1.66; O -1.66 -2.02 -0.32; Zn -2.62 -0.30 0.16; O 1.52 1.59 -1.47; Ga 0.85 -0.13 2.51; Ga -0.83 -2.52 1.26; O 1.29 2.76 1.30; Ga 2.39 2.50 -0.12; Ga 0.24 2.68 -2.19", "imaginary_wavenumber_cm⁻¹": 629}, "end": {"hydrogen_is": "one H on metal and a hydroxyl", "hydrogen": [{"nearest_O_Å": 0.99, "next_O_Å": 2.41, "between_those_O_Å": 2.63, "nearest_O's_metals": "Ga at 1.86 Å (4 O), Ga at 1.96 Å (5 O)", "other_H_Å": 1.692, "Bader_charge_e": 0.59}, {"nearest_O_Å": 2.323, "its_metals": "Zn at 1.57 Å (3 O)", "other_H_Å": 1.692, "Bader_charge_e": -0.41}]}, "end_over_the_start_eV": {"r²SCAN": 0.31, "HSE06": 0.25, "DD-PBE0": 0.22, "HISS": 0.22, "HSE06, relaxed": 0.25}, "barrier_eV": {"r²SCAN": 0.63, "HSE06": 0.64, "DD-PBE0": 0.65, "HISS": 0.7, "HSE06, relaxed": 0.64}, "barrier's_range_across_methods": {"eV": 0.07, "percent_of_their_mean": 11}, "zero-point_change_eV": -0.01, "rates": {"100 °C": {"prefactor_THz": 2.9, "log10_of_the_rate_per_second": {"r²SCAN": 4.0, "HSE06": 3.9, "DD-PBE0": 3.7, "HISS": 3.0, "HSE06, relaxed": 3.9}, "range_in_decades": 1.0, "H's_rate_over_D's": 2.3}, "250 °C": {"prefactor_THz": 1.8, "log10_of_the_rate_per_second": {"r²SCAN": 6.2, "HSE06": 6.1, "DD-PBE0": 6.0, "HISS": 5.5, "HSE06, relaxed": 6.1}, "range_in_decades": 0.7, "H's_rate_over_D's": 2.1}, "400 °C": {"prefactor_THz": 1.3, "log10_of_the_rate_per_second": {"r²SCAN": 7.4, "HSE06": 7.3, "DD-PBE0": 7.2, "HISS": 6.9, "HSE06, relaxed": 7.3}, "range_in_decades": 0.6, "H's_rate_over_D's": 1.9}}}, {"hop": "from H₂ to one H on metal and a hydroxyl", "saddles_on_the_way": 1, "H_moves_Å": [1.25, 0.64], "film's_change": {"furthest_move": "Zn by 0.94 Å", "move_over_0.5_Å": "1 Zn", "bonds_broken": "1 Zn–O", "bonds_made": "1 Ga–O"}, "saddle": {"its_unstable_mode_moves_most": "H", "hydrogen": [{"nearest_O_Å": 1.177, "next_O_Å": 2.6, "between_those_O_Å": 2.96, "nearest_O's_metals": "Ga at 1.90 Å (4 O), Ga at 1.96 Å (4 O), Ga at 2.19 Å (5 O)", "other_H_Å": 1.075, "Bader_charge_e": 0.46}, {"nearest_O_Å": 2.242, "its_metals": "Zn at 1.67 Å (3 O)", "other_H_Å": 1.075, "Bader_charge_e": -0.4}], "atoms_within_3.5_Å_of_the_moving_H_xyz": "H 0.00 0.00 0.00; H -0.35 1.02 -0.05; O 0.56 -1.03 -0.08; Zn -1.85 0.77 -0.74; Ga 2.35 -0.42 -0.04; O -0.97 -0.06 -2.41; Ga 0.10 -1.55 -2.16; O -2.57 0.02 0.99; Ga -0.29 -2.70 0.50; O -0.07 0.15 2.91; O 2.42 0.11 1.76; Ga -1.71 -0.56 2.53; O 2.78 0.97 -1.13; O -0.86 -2.86 -1.24; O -1.36 -2.33 1.96; Zn 1.71 2.54 -1.33; O 2.02 -1.36 -2.33; O 0.54 3.43 -0.15", "imaginary_wavenumber_cm⁻¹": 679}, "end": {"hydrogen_is": "one H on metal and a hydroxyl", "hydrogen": [{"nearest_O_Å": 0.979, "next_O_Å": 2.56, "between_those_O_Å": 3.16, "nearest_O's_metals": "Ga at 1.95 Å (4 O), Ga at 1.97 Å (4 O)", "other_H_Å": 1.747, "Bader_charge_e": 0.6}, {"nearest_O_Å": 2.456, "its_metals": "Zn at 1.67 Å (3 O), Zn at 1.73 Å (3 O)", "other_H_Å": 1.747, "Bader_charge_e": -0.45}]}, "end_over_the_start_eV": {"r²SCAN": 0.47, "HSE06": 0.45, "DD-PBE0": 0.46, "HISS": 0.49, "HSE06, relaxed": 0.45}, "barrier_eV": {"r²SCAN": 0.68, "HSE06": 0.69, "DD-PBE0": 0.72, "HISS": 0.8, "HSE06, relaxed": 0.69}, "barrier's_range_across_methods": {"eV": 0.12, "percent_of_their_mean": 17}, "zero-point_change_eV": -0.04, "rates": {"100 °C": {"prefactor_THz": 15.0, "log10_of_the_rate_per_second": {"r²SCAN": 4.0, "HSE06": 3.8, "DD-PBE0": 3.4, "HISS": 2.4, "HSE06, relaxed": 3.8}, "range_in_decades": 1.6, "H's_rate_over_D's": 2.1}, "250 °C": {"prefactor_THz": 9.2, "log10_of_the_rate_per_second": {"r²SCAN": 6.4, "HSE06": 6.3, "DD-PBE0": 6.0, "HISS": 5.3, "HSE06, relaxed": 6.3}, "range_in_decades": 1.2, "H's_rate_over_D's": 2.1}, "400 °C": {"prefactor_THz": 6.5, "log10_of_the_rate_per_second": {"r²SCAN": 7.7, "HSE06": 7.6, "DD-PBE0": 7.4, "HISS": 6.8, "HSE06, relaxed": 7.6}, "range_in_decades": 0.9, "H's_rate_over_D's": 2.0}}}, {"hop": "H₂ moves to another place", "saddles_on_the_way": 1, "H_moves_Å": [4.89, 5.42], "film's_change": {"furthest_move": "O by 0.20 Å"}, "saddle": {"its_unstable_mode_moves_most": "H", "hydrogen": [{"nearest_O_Å": 1.932, "its_metals": "Zn at 2.12 Å (3 O)", "other_H_Å": 0.747, "Bader_charge_e": -0.02}, {"nearest_O_Å": 2.181, "its_metals": "Zn at 2.05 Å (3 O)", "other_H_Å": 0.747, "Bader_charge_e": 0.01}], "atoms_within_3.5_Å_of_the_moving_H_xyz": "H 0.00 0.00 0.00; H -0.46 -0.45 -0.37; O -0.31 1.88 0.29; Zn -0.33 -1.66 1.28; Ga 1.43 -0.93 -1.50; Ga -0.67 1.55 -1.59; O 0.91 -2.13 -0.15; O -1.97 -0.44 1.20; O 0.29 0.18 -2.41; Ga -1.78 1.38 1.40; O 2.64 0.28 -0.87; O -2.30 0.76 -1.70; Ga 1.04 2.57 1.34; O 2.23 1.34 2.03", "imaginary_wavenumber_cm⁻¹": 234}, "end": {"hydrogen_is": "H₂", "hydrogen": [{"nearest_O_Å": 2.175, "other_H_Å": 0.744, "Bader_charge_e": -0.02}, {"nearest_O_Å": 2.024, "other_H_Å": 0.744, "Bader_charge_e": -0.01}]}, "end_over_the_start_eV": {"r²SCAN": 0.4, "HSE06": 0.4, "DD-PBE0": 0.41, "HISS": 0.41, "HSE06, relaxed": 0.4}, "barrier_eV": {"r²SCAN": 1.37, "HSE06": 1.39, "DD-PBE0": 1.41, "HISS": 1.48, "HSE06, relaxed": 1.39}, "barrier's_range_across_methods": {"eV": 0.11, "percent_of_their_mean": 8}, "zero-point_change_eV": 0.05, "rates": {"100 °C": {"prefactor_THz": 0.28, "log10_of_the_rate_per_second": {"r²SCAN": -7.1, "HSE06": -7.3, "DD-PBE0": -7.6, "HISS": -8.5, "HSE06, relaxed": -7.3}, "range_in_decades": 1.5, "H's_rate_over_D's": 0.8}, "250 °C": {"prefactor_THz": 0.4, "log10_of_the_rate_per_second": {"r²SCAN": -1.6, "HSE06": -1.8, "DD-PBE0": -2.0, "HISS": -2.6, "HSE06, relaxed": -1.8}, "range_in_decades": 1.0, "H's_rate_over_D's": 1.0}, "400 °C": {"prefactor_THz": 0.47, "log10_of_the_rate_per_second": {"r²SCAN": 1.4, "HSE06": 1.3, "DD-PBE0": 1.1, "HISS": 0.6, "HSE06, relaxed": 1.3}, "range_in_decades": 0.8, "H's_rate_over_D's": 1.1}}}]}], "note_on_the_runs": "A run of rough relaxations has up to four, with the time of all and the steps of the longest.", "run_times": ["rough r²SCAN relaxations of a search, in our DFT code, 9 runs (170 atoms): 119 to 2,146 s each on 4 vCPUs (AMD EPYC, Intel Xeon).", "rough r²SCAN bands, with their saddles and descents, in our DFT code, 24 runs (170 atoms): 237 to 5,446 s each on 4 vCPUs (AMD EPYC, Intel Xeon).", "r²SCAN saddle search and single point, in our DFT code, 3 runs (170 atoms): 191 to 678 s each on 8 vCPUs (AMD EPYC, Intel Xeon).", "single points in HSE06, DD-PBE0, HISS, with the search for lower states, in our DFT code, 6 runs (170 atoms): 39 to 64 s each on one H100.", "HSE06 saddle search and single point, in our DFT code, 3 runs (170 atoms): 28 to 38 s each on one H100.", "r²SCAN relaxation and single point, in our DFT code, 3 runs (170 atoms): 197 to 439 s each on 8 vCPUs (AMD EPYC, Intel Xeon).", "HSE06 relaxation and single point, in our DFT code, 3 runs (170 atoms): 24 to 35 s each on one H100.", "the whole cell's rough r²SCAN force constants, by finite differences, in our DFT code, 4 runs (170 atoms): 170 to 227 s each on one H100."]}